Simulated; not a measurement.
{"formula": "Pd6GeAs2", "space_group": "P-62m", "property": "plasma frequency and Fermi velocity", "method": {"name": "r²SCAN", "program": "The DFT code and BoltzTraP2 26.3.1", "known_error": "In our tests on 28 metals, its plasma frequencies missed the measured ones by 13% in the median and were mostly too high, most of all in the magnets Fe and FeSn, at 1.7 and 2.6 times the measured."}, "notes": ["BoltzTraP2 interpolated the bands from 836 irreducible k-points. The sums over the Fermi surface are at 300 K, without spin–orbit coupling. The plasma frequency is Drude's, unscreened. All electrons are taken to have one mean free path λ, which isn't calculated. Correlations that make electrons heavier are left out."], "structure": {"cell": {"a": 6.679, "c": 3.581}, "sites": [["Pd", "3f", 0.391, 0, 0], ["Pd", "3g", 0.7349, 0, 0.5], ["Ge", "1a", 0, 0, 0], ["As", "2d", "1/3", "2/3", 0.5]], "relaxed_in": "r²SCAN", "starting_structure": "a guess, made by putting other elements into another crystal's structure, and relaxing or resizing it with learned potentials"}, "values": {"plasma_frequency_eV": 4.1, "rms_fermi_velocity_1e5_m_per_s": 4.52, "resistivity_times_mean_free_path_1e-16_ohm_m2": 16.0, "lowest_plasma_frequency_eV": 3.91, "highest_plasma_frequency_eV": 4.2, "resistivity_times_mean_free_path_along_best_axis_1e-16_ohm_m2": 15.2, "resistivity_times_mean_free_path_along_worst_axis_1e-16_ohm_m2": 18.0}, "ground_state": {"method": "r²SCAN", "program": "dft", "energy_above_hull_meV_per_atom": 0, "magnetic_order": "none"}, "notes_on_the_results": {"notes": ["The plasma frequency is 4.20 eV in the ab plane and 3.91 along c, with a root mean square of 4.10. On their own k-mesh, these sums have 0.48 states per eV and atom at the Fermi level.", "The resistivity times λ is 15.2 × 10⁻¹⁶ Ω m² in the ab plane and 18.0 along c, with a harmonic mean of 16.0."]}, "run_times": {"this_property": ["r²SCAN single point with band energies, 2 runs (9 atoms, 396 k-points): 22 s (bands at 56 k-points) and 38 s (bands at 140 k-points) on 4 vCPUs (AMD EPYC).", "r²SCAN single point with band energies, 5 runs (9 atoms, 396 k-points): from 19 s (bands at 336 k-points) to 28 s (bands at 320 k-points) on 16 vCPUs (AMD EPYC), summing to 2.0 min.", "BoltzTraP2, band interpolation and Boltzmann transport, 4 runs (9 atoms, 5 bands): from 5 s (140 irreducible k-points) to 14 s (836 irreducible k-points) on 4 vCPUs (Intel Xeon), summing to 32 s.", "Together these used 39 vCPU-minutes."]}}